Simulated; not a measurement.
{"series": "Defects on a site of Al in rhombohedral LaAlO3, at the charge +2", "what_changes": "the guest", "about": "These values are gathered from the members' own records, and the series may have further members that aren't given here. A pair of members is compared in the methods that have both. The methods disagree on it if two put it in opposite orders, each by more than any stated margin, and it's otherwise too close to tell if one is within that margin. Signs are counted likewise. A percentage is null where the mean size is within the margin. Agreement between methods doesn't show that they're right.", "quantities": [{"quantity": "the relaxation volume with the Fermi level tied to the conduction band's edge, in Å³", "methods_and_checks": ["Plane-wave PAW DFT, from supercells' stresses, with each method on its own lattice. Against measurements, and as a share of their mean size, HSE06 missed the volumes of 12 dopants in Si, Ge, GaAs and diamond by 20% on average, the pressure shifts of 16 levels in Si, Ge, GaAs and InP by 19%, and the traceless dipoles of 6 defects in Si and diamond by 26%, with every clear sign right. Most of those levels' shifts are largely the band's own. No other host was checked, and so no oxide or nitride."], "members": [{"member": "Bi on a site of Al", "HSE06": 16.6, "DD-r²SCAN": 16.4, "r²SCAN": 18.2}, {"member": "Cr on a site of Al", "HSE06": -1.5, "DD-r²SCAN": -1.3, "r²SCAN": -0.2}, {"member": "Sb on a site of Al", "HSE06": 8.9, "DD-r²SCAN": 8.6, "r²SCAN": 10.0}, {"member": "vanadium on a site of Al", "HSE06": -0.7, "DD-r²SCAN": -0.4, "r²SCAN": 0.7}], "agreement": {"margin": 0.7, "all methods": {"on_each_member's_sign": {"agree": 2, "disagree": 0, "too_close_to_tell": 2}, "on_each_pair's_order": {"agree": 6, "disagree": 0}}, "DD-r²SCAN against HSE06": {"on_each_member's_sign": {"agree": 3, "disagree": 0, "too_close_to_tell": 1}, "on_each_pair's_order": {"agree": 6, "disagree": 0}, "mean_difference": 0.0, "mean_absolute_difference_as_percent_of_the_mean_size": 3.6, "mean_absolute_difference_in_changes_between_members_as_percent_of_their_mean_size": 3.4}, "r²SCAN against HSE06": {"on_each_member's_sign": {"agree": 2, "disagree": 0, "too_close_to_tell": 2}, "on_each_pair's_order": {"agree": 6, "disagree": 0}, "mean_difference": 1.35, "mean_absolute_difference_as_percent_of_the_mean_size": 19.5, "mean_absolute_difference_in_changes_between_members_as_percent_of_their_mean_size": 2.5}}}]}